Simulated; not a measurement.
{"material": "Pm-3m Ca₃PN(110) on R-3m RbTbSe₂(10-14)", "family": "junctions of semiconductors and insulators", "design": {"substrate": "RbTbSe2", "film": "Ca3PN", "fit": 1}, "method": "One abrupt interface between two stoichiometric slabs in vacuum, at 0 K, with the film strained to the substrate. Indices are on the axes of each space group's standard setting. Each crystal was relaxed beforehand in r²SCAN+rVV10 in VASP. The learned potential PET-MAD ranked its faces and endings, and with D3 chose the arrangement, and but for magnetic metals and some other magnets set the film's thinning and inner displacements and each slab's far face, which DFT holds as they are. r²SCAN+rVV10 in our DFT code (PAW, 480 eV, dipole correction) relaxed up to 6 Å on each side of the interface, and the same atoms of each slab alone, for up to three pairs of endings. The values are those of the pair with the highest work of separation less the cost of its two cuts, which is the potential's less what the bare slabs gain in DFT. Band edges are those of the unstrained bulk crystals in HSE06, plus any spin–orbit shift from r²SCAN in VASP, lined up by the atoms' potentials in each slab's middle, and followed to the interface along any field there.", "check_against_measurements": {"summary": "The valence offsets were compared with published measurements on 103 pairs, whatever face was measured, and the conduction offsets on 40, many of them derived from measured gaps. They were 0.91 and 0.93 eV off (root mean square). Half of the valence offsets were within 0.38 eV, but 19 missed by over 1 eV, and the worst by 3.9 eV. Sorted afterwards, those with a face that is said to be made neutral by a partly filled plane, or with a warning of a field, did no better than predicting no change, and those with a gap of over 6 eV were about 1.2 eV off. The work and the dipole are unchecked. About a fifth of the library was added after this comparison: most of its magnets, ordered alloys and semimetals, every crystal of over 24 atoms, and those with Pr, Nd or a noble gas.", "properties": {"valence offset": {"bar": "missed, with a mean error in a change of 0.92 eV, against a bar of 0.35 and 1.76 for predicting no change", "least_change_taken_as_resolved": "0.95 eV"}, "conduction offset": {"bar": "missed, with a mean error in a change of 0.70 eV, against a bar of 0.35 and 1.42 for predicting no change", "least_change_taken_as_resolved": "0.95 eV"}}}, "known_limit": "Where our DFT code holds a lanthanide's 4f shell in the core, it uses pslibrary's PAW files with an added f projector. That projector was set by agreement with VASP, so a repeat in VASP isn't wholly independent.", "warnings": ["The 4f electrons of Tb are held in the core, as for a trivalent atom, by pslibrary's PAW files with an added f projector that was set by agreement with VASP.", "Nothing tests how far the two crystals would react in time, or whether this interface could be grown. Other faces, endings or oxygen contents can give very different values."], "caution": "Some of these results are doubtful; see the notes after them.", "substrate": {"formula": "RbTbSe2", "space_group": "R-3m", "lattice_lengths_A": [4.215, 4.215, 23.7], "face": "(10-14)", "cells_in_the_ending": 1, "outer_planes_before_relaxing": "RbTbSe, Se at 0.4 Å", "on_the_relaxed_bare_face": "each element's outermost atom lies at a depth of 0.0 Å for Rb, 0.0 Å for Se and 0.5 Å for Tb", "hse06_gap_eV": 2.54, "r2scan_rvv10_gap_without_spin_orbit_coupling_eV": 2.22, "spin_orbit_coupling_included": true, "bare_ionisation_energy_eV": 4.82, "bare_electron_affinity_eV": 2.28}, "film": {"formula": "Ca3PN", "space_group": "Pm-3m", "lattice_lengths_A": [4.697, 4.697, 4.697], "face": "(110)", "cells_in_the_ending": 1, "outer_planes_before_relaxing": "Ca, CaPN at 1.7 Å (the cut goes through a plane of Ca₂, and leaves it partly filled, with Ca)", "on_the_relaxed_bare_face": "each element's outermost atom lies at a depth of 0.0 Å for Ca, 1.0 Å for N and 1.4 Å for P", "note": "The lattice lengths are the unstrained crystal's, and the bare levels the strained film's.", "hse06_gap_eV": 1.62, "r2scan_rvv10_gap_without_spin_orbit_coupling_eV": 1.11, "spin_orbit_coupling_included": false, "bare_ionisation_energy_eV": 1.85, "bare_electron_affinity_eV": 0.23}, "fit": "4 cells of Ca₃PN(110) on 3 of RbTbSe₂(10-14), with [001] along [20-2-1], in 117.3 Å² and 212 atoms; the film is strained by −1.2% and −4.8% in the plane and +2.0% along its normal", "values": {"valence_offset_eV": 2.53, "conduction_offset_eV": 1.61, "work_of_separation_J_per_m2": 0.49, "shortest_distance_across_A": 2.92, "interface_dipole_eV": -0.44, "alignment": "staggered (type II), with the lower conduction edge in RbTbSe₂ and the higher valence edge in Ca₃PN"}, "standard_errors": {"valence_offset_eV": 0.2, "conduction_offset_eV": 0.2, "interface_dipole_eV": 0.2}, "definitions": {"valence_offset_eV": "The film's valence edge less the substrate's.", "conduction_offset_eV": "The film's conduction edge less the substrate's.", "work_of_separation_J_per_m2": "The energy to part the interface into two relaxed slabs, with the film still strained.", "shortest_distance_across_A": "The shortest distance between an atom of the substrate and one of the film.", "interface_dipole_eV": "How far joining raises the film's levels against the substrate's, from where a common vacuum level puts them.", "standard_errors": "Rough allowances for tied endings, a field in a slab, charge in r²SCAN's bands or a semimetal's gap on the k-mesh. They aren't statistical, and leave out the method's own error."}, "search": ["the learned potential PET-MAD, with D3's dispersion, relaxed 32 placings, and has a work of separation of 0.59 J/m² for this one", "RbTbSe₂ ends, before relaxing and in one cell of its face, in RbTbSe, Se at 0.4 Å", "Ca₃PN ends, before relaxing and in one cell of its face, in Ca, CaPN at 1.7 Å (the cut goes through a plane of Ca₂, and leaves it partly filled, with Ca)", "the potential has no spin, and was given Y in place of Tb"], "other_endings": [], "bonding": "shortest distance across 2.92 Å (Ca–Se, the film's atom first); contacts within 1.17 times their covalent radii and 0.7 Å of both atoms' shortest: Ca–Se 3.4 per nm² at 2.92–3.25 Å, Ca–Rb 3.4 per nm² at 3.58–3.92 Å, P–Rb 0.9 per nm² at 3.64 Å, Ca–Tb 2.6 per nm² at 3.77–4.03 Å", "structure": {"cell_A": [[0.0, 9.279, 0.0], [-12.645, 0.0, 0.0], [0.0, 0.0, 56.0]], "symbols": "Se Rb Tb Se Se Rb Tb Se Se Rb Tb Se Se Rb Tb Se Se Rb Tb Se Se Rb Tb Se Se Rb Tb Se Se Rb Tb Se Se Rb Tb Se Se Rb Tb Se Se Rb Tb Se Se Rb Tb Se Se Rb Tb Se Se Rb Tb Se Se Rb Tb Se Se Rb Tb Se Se Rb Tb Se Se Rb Tb Se Ca Ca P N Ca Ca Ca P N Ca Ca Ca P N Ca Ca Ca P N Ca Ca Ca P N Ca Ca Ca P N Ca Ca Ca P N Ca Ca Ca P N Ca Ca Ca P N Ca Ca Ca P N Ca Ca Ca P N Ca Ca Ca P N Ca Ca Ca P N Ca Ca Ca P N Ca Ca Ca P N Ca Ca Ca P N Ca Ca Ca P N Ca Ca Ca P N Ca Ca Ca P N Ca Ca Ca P N Ca Ca Ca P N Ca Ca Ca P N Ca Ca Ca P N Ca Ca Ca P N Ca Ca Ca P N Ca Ca Ca P N Ca Ca Ca P N Ca Ca Ca P N Ca", "substrate_atoms": 72, "positions_from_the_learned_potential_A": [[-8.43, 2.42, 7.42], [-6.32, 8.93, 7.41], [-6.32, 4.23, 7.9], [-4.22, 6.23, 7.86], [-6.32, 4.3, 10.65], [-4.21, 1.59, 10.73], [-4.22, 6.3, 10.74], [-6.32, 8.23, 10.95], [-8.43, 6.2, 13.65], [-6.32, 3.53, 13.87], [-6.32, 8.17, 13.87], [-4.22, 0.87, 14.08], [-6.32, 8.12, 16.76], [-4.22, 5.45, 16.97], [-4.22, 0.81, 16.97], [-6.32, 2.78, 17.19], [-8.43, 0.75, 19.94], [-6.29, 7.4, 20.03], [-6.31, 2.65, 20.03], [-4.21, 4.66, 20.26], [-6.36, 2.74, 23.04], [-8.51, 0.06, 23.35], [-8.48, 4.71, 22.84], [-6.35, 6.6, 23.27], [-4.21, 2.42, 7.42], [-2.1, 8.93, 7.41], [-2.11, 4.23, 7.9], [-0.0, 6.23, 7.86], [-2.11, 4.3, 10.65], [-12.64, 1.59, 10.73], [-0.0, 6.3, 10.74], [-2.11, 8.23, 10.95], [-4.22, 6.2, 13.65], [-2.11, 3.53, 13.87], [-2.11, 8.17, 13.87], [-0.0, 0.87, 14.08], [-2.11, 8.12, 16.76], [0.0, 5.45, 16.97], [-0.0, 0.81, 16.97], [-2.11, 2.78, 17.19], [-4.21, 0.75, 19.96], [-2.14, 7.4, 20.13], [-2.11, 2.66, 20.05], [-0.01, 4.7, 20.17], [-2.04, 2.74, 23.1], [-4.18, 0.09, 23.92], [-4.24, 4.69, 22.99], [-2.1, 6.48, 23.59], [-12.64, 2.42, 7.42], [-10.53, 8.93, 7.41], [-10.54, 4.23, 7.9], [-8.43, 6.23, 7.86], [-10.54, 4.3, 10.65], [-8.43, 1.59, 10.73], [-8.43, 6.3, 10.74], [-10.54, 8.23, 10.95], [-12.65, 6.2, 13.65], [-10.54, 3.53, 13.87], [-10.54, 8.17, 13.87], [-8.43, 0.87, 14.08], [-10.54, 8.12, 16.76], [-8.43, 5.45, 16.97], [-8.43, 0.81, 16.97], [-10.54, 2.78, 17.19], [-12.64, 0.74, 19.91], [-10.52, 7.38, 20.07], [-10.55, 2.68, 20.02], [-8.43, 4.68, 20.14], [-10.56, 2.75, 22.98], [-12.52, 0.06, 23.21], [-12.6, 4.72, 22.89], [-10.54, 6.51, 23.61], [-0.43, 7.28, 48.59], [-2.81, 4.96, 47.71], [-5.8, 4.96, 47.18], [-2.4, 7.28, 47.56], [-4.27, 7.28, 45.96], [-1.21, 7.28, 45.54], [-5.65, 4.96, 44.09], [-2.56, 4.96, 43.97], [-5.71, 7.28, 44.1], [-0.95, 7.28, 42.4], [-4.11, 7.28, 42.4], [-2.53, 4.96, 40.7], [-5.69, 4.96, 40.7], [-2.53, 7.28, 40.7], [-4.11, 7.28, 39.01], [-0.95, 7.28, 39.01], [-5.69, 4.96, 37.32], [-2.53, 4.96, 37.32], [-5.69, 7.28, 37.32], [-0.95, 7.28, 35.62], [-4.11, 7.28, 35.62], [-2.53, 4.96, 33.93], [-5.69, 4.96, 33.93], [-2.53, 7.28, 33.93], [-4.11, 7.28, 32.24], [-0.95, 7.28, 32.24], [-5.49, 4.96, 30.61], [-2.53, 4.96, 30.88], [-5.73, 7.26, 30.53], [-1.25, 6.96, 29.15], [-4.34, 7.32, 28.62], [-2.88, 5.0, 26.72], [-5.72, 4.95, 27.52], [-2.43, 7.25, 27.24], [-0.51, 7.22, 26.03], [-6.75, 7.28, 48.59], [-9.13, 4.96, 47.71], [-12.12, 4.96, 47.18], [-8.72, 7.28, 47.56], [-10.6, 7.28, 45.96], [-7.54, 7.28, 45.54], [-11.98, 4.96, 44.09], [-8.88, 4.96, 43.97], [-12.03, 7.28, 44.1], [-7.27, 7.28, 42.4], [-10.44, 7.28, 42.4], [-8.86, 4.96, 40.7], [-12.02, 4.96, 40.7], [-8.86, 7.28, 40.7], [-10.44, 7.28, 39.01], [-7.27, 7.28, 39.01], [-12.02, 4.96, 37.32], [-8.86, 4.96, 37.32], [-12.02, 7.28, 37.32], [-7.27, 7.28, 35.62], [-10.44, 7.28, 35.62], [-8.86, 4.96, 33.93], [-12.02, 4.96, 33.93], [-8.86, 7.28, 33.93], [-10.44, 7.28, 32.24], [-7.27, 7.28, 32.24], [-11.81, 4.95, 30.61], [-8.85, 4.96, 30.88], [-12.03, 7.26, 30.53], [-7.6, 6.94, 29.12], [-10.67, 7.33, 28.6], [-9.5, 5.02, 26.55], [-12.24, 4.93, 27.49], [-8.79, 7.2, 27.15], [-6.77, 7.15, 26.1], [-0.43, 2.64, 48.59], [-2.81, 0.32, 47.71], [-5.8, 0.32, 47.18], [-2.4, 2.64, 47.56], [-4.27, 2.64, 45.96], [-1.21, 2.64, 45.54], [-5.65, 0.32, 44.09], [-2.56, 0.32, 43.97], [-5.71, 2.64, 44.1], [-0.95, 2.64, 42.4], [-4.11, 2.64, 42.4], [-2.53, 0.32, 40.7], [-5.69, 0.32, 40.7], [-2.53, 2.64, 40.7], [-4.11, 2.64, 39.01], [-0.95, 2.64, 39.01], [-5.69, 0.32, 37.32], [-2.53, 0.32, 37.32], [-5.69, 2.64, 37.32], [-0.95, 2.64, 35.62], [-4.11, 2.64, 35.62], [-2.53, 0.32, 33.93], [-5.69, 0.32, 33.93], [-2.53, 2.64, 33.93], [-4.11, 2.64, 32.24], [-0.95, 2.64, 32.24], [-5.82, 0.32, 30.39], [-2.57, 0.33, 30.63], [-5.73, 2.66, 30.52], [-1.25, 2.96, 29.12], [-4.35, 2.6, 28.59], [-2.49, 0.31, 27.46], [-5.8, 0.32, 27.3], [-2.45, 2.68, 27.18], [-0.58, 2.61, 25.98], [-6.75, 2.64, 48.59], [-9.13, 0.32, 47.71], [-12.12, 0.32, 47.18], [-8.72, 2.64, 47.56], [-10.6, 2.64, 45.96], [-7.54, 2.64, 45.54], [-11.98, 0.32, 44.09], [-8.88, 0.32, 43.97], [-12.03, 2.64, 44.1], [-7.27, 2.64, 42.4], [-10.44, 2.64, 42.4], [-8.86, 0.32, 40.7], [-12.02, 0.32, 40.7], [-8.86, 2.64, 40.7], [-10.44, 2.64, 39.01], [-7.27, 2.64, 39.01], [-12.02, 0.32, 37.32], [-8.86, 0.32, 37.32], [-12.02, 2.64, 37.32], [-7.27, 2.64, 35.62], [-10.44, 2.64, 35.62], [-8.86, 0.32, 33.93], [-12.02, 0.32, 33.93], [-8.86, 2.64, 33.93], [-10.44, 2.64, 32.24], [-7.27, 2.64, 32.24], [-12.1, 0.32, 30.41], [-8.91, 0.32, 30.59], [-12.03, 2.66, 30.52], [-7.59, 2.99, 29.08], [-10.69, 2.61, 28.55], [-8.87, 0.32, 27.28], [-12.12, 0.32, 27.32], [-8.78, 2.76, 27.08], [-6.77, 2.73, 26.03]], "relaxed_positions_A": [[-8.43, 2.42, 7.42], [-6.32, 8.93, 7.41], [-6.32, 4.23, 7.9], [-4.22, 6.23, 7.86], [-6.32, 4.3, 10.65], [-4.21, 1.59, 10.73], [-4.22, 6.3, 10.74], [-6.32, 8.23, 10.95], [-8.43, 6.2, 13.65], [-6.32, 3.53, 13.87], [-6.32, 8.17, 13.87], [-4.22, 0.87, 14.08], [-6.32, 8.12, 16.76], [-4.22, 5.45, 16.97], [-4.22, 0.81, 16.97], [-6.32, 2.78, 17.19], [-8.43, 0.74, 19.91], [-6.29, 7.41, 20.05], [-6.31, 2.64, 20.05], [-4.2, 4.67, 20.25], [-6.33, 2.72, 23.02], [-8.52, 0.07, 23.42], [-8.45, 4.7, 22.84], [-6.34, 6.58, 23.26], [-4.21, 2.42, 7.42], [-2.1, 8.93, 7.41], [-2.11, 4.23, 7.9], [-0.0, 6.23, 7.86], [-2.11, 4.3, 10.65], [-12.64, 1.59, 10.73], [-0.0, 6.3, 10.74], [-2.11, 8.23, 10.95], [-4.22, 6.2, 13.65], [-2.11, 3.53, 13.87], [-2.11, 8.17, 13.87], [0.0, 0.87, 14.08], [-2.11, 8.12, 16.76], [0.0, 5.45, 16.97], [0.0, 0.81, 16.97], [-2.11, 2.78, 17.19], [-4.2, 0.75, 19.92], [-2.14, 7.4, 20.16], [-2.1, 2.66, 20.07], [-0.0, 4.7, 20.17], [-2.03, 2.72, 23.05], [-4.14, 0.06, 24.08], [-4.22, 4.68, 22.99], [-2.08, 6.49, 23.55], [-12.64, 2.42, 7.42], [-10.53, 8.93, 7.41], [-10.54, 4.23, 7.9], [-8.43, 6.23, 7.86], [-10.54, 4.3, 10.65], [-8.43, 1.59, 10.73], [-8.43, 6.3, 10.74], [-10.54, 8.23, 10.95], [-12.65, 6.2, 13.65], [-10.54, 3.53, 13.87], [-10.54, 8.17, 13.87], [-8.43, 0.87, 14.08], [-10.54, 8.12, 16.76], [-8.43, 5.45, 16.97], [-8.43, 0.81, 16.97], [-10.54, 2.78, 17.19], [-12.64, 0.73, 19.89], [-10.51, 7.38, 20.08], [-10.54, 2.67, 20.04], [-8.41, 4.68, 20.13], [-10.54, 2.74, 22.94], [-12.51, 0.06, 23.22], [-12.58, 4.72, 22.91], [-10.51, 6.51, 23.53], [-0.45, 7.3, 48.61], [-2.83, 4.97, 47.73], [-5.82, 4.98, 47.2], [-2.42, 7.29, 47.58], [-4.29, 7.29, 45.97], [-1.23, 7.29, 45.56], [-5.67, 4.97, 44.11], [-2.58, 4.98, 43.99], [-5.73, 7.29, 44.12], [-0.97, 7.29, 42.42], [-4.13, 7.29, 42.42], [-2.55, 4.97, 40.72], [-5.71, 4.97, 40.72], [-2.55, 7.29, 40.72], [-4.13, 7.29, 39.03], [-0.97, 7.29, 39.03], [-5.71, 4.97, 37.34], [-2.55, 4.97, 37.34], [-5.71, 7.29, 37.34], [-0.97, 7.29, 35.64], [-4.13, 7.29, 35.64], [-2.55, 4.97, 33.95], [-5.71, 4.97, 33.95], [-2.55, 7.29, 33.95], [-4.13, 7.29, 32.26], [-0.97, 7.29, 32.26], [-5.52, 4.97, 30.63], [-2.55, 4.97, 30.85], [-5.75, 7.28, 30.54], [-1.27, 6.99, 29.16], [-4.37, 7.33, 28.63], [-2.87, 5.01, 26.77], [-5.73, 4.96, 27.51], [-2.44, 7.28, 27.23], [-0.54, 7.24, 26.03], [-6.77, 7.3, 48.61], [-9.15, 4.97, 47.73], [-12.14, 4.98, 47.2], [-8.74, 7.29, 47.58], [-10.62, 7.29, 45.97], [-7.55, 7.29, 45.56], [-12.0, 4.97, 44.11], [-8.9, 4.98, 43.99], [-12.05, 7.29, 44.12], [-7.29, 7.29, 42.42], [-10.46, 7.29, 42.42], [-8.88, 4.97, 40.72], [-12.04, 4.97, 40.72], [-8.88, 7.29, 40.72], [-10.46, 7.29, 39.03], [-7.29, 7.29, 39.03], [-12.04, 4.97, 37.34], [-8.88, 4.97, 37.34], [-12.04, 7.29, 37.34], [-7.29, 7.29, 35.64], [-10.46, 7.29, 35.64], [-8.88, 4.97, 33.95], [-12.04, 4.97, 33.95], [-8.88, 7.29, 33.95], [-10.46, 7.29, 32.26], [-7.29, 7.29, 32.26], [-11.86, 4.97, 30.64], [-8.89, 4.97, 30.85], [-12.05, 7.27, 30.53], [-7.61, 6.97, 29.13], [-10.69, 7.34, 28.61], [-9.49, 5.04, 26.56], [-12.25, 4.94, 27.44], [-8.78, 7.21, 27.15], [-6.78, 7.15, 26.09], [-0.45, 2.66, 48.61], [-2.83, 0.33, 47.73], [-5.82, 0.34, 47.2], [-2.42, 2.65, 47.58], [-4.29, 2.65, 45.97], [-1.23, 2.65, 45.56], [-5.67, 0.33, 44.11], [-2.58, 0.34, 43.99], [-5.73, 2.65, 44.12], [-0.97, 2.65, 42.42], [-4.13, 2.65, 42.42], [-2.55, 0.33, 40.72], [-5.71, 0.33, 40.72], [-2.55, 2.65, 40.72], [-4.13, 2.65, 39.03], [-0.97, 2.65, 39.03], [-5.71, 0.33, 37.34], [-2.55, 0.33, 37.34], [-5.71, 2.65, 37.34], [-0.97, 2.65, 35.64], [-4.13, 2.65, 35.64], [-2.55, 0.33, 33.95], [-5.71, 0.33, 33.95], [-2.55, 2.65, 33.95], [-4.13, 2.65, 32.26], [-0.97, 2.65, 32.26], [-5.84, 0.34, 30.41], [-2.6, 0.33, 30.6], [-5.75, 2.67, 30.53], [-1.26, 2.95, 29.13], [-4.37, 2.62, 28.61], [-2.5, 0.33, 27.49], [-5.81, 0.33, 27.3], [-2.46, 2.69, 27.17], [-0.61, 2.62, 25.97], [-6.77, 2.66, 48.61], [-9.15, 0.33, 47.73], [-12.14, 0.34, 47.2], [-8.74, 2.65, 47.58], [-10.62, 2.65, 45.97], [-7.55, 2.65, 45.56], [-12.0, 0.33, 44.11], [-8.9, 0.34, 43.99], [-12.05, 2.65, 44.12], [-7.29, 2.65, 42.42], [-10.46, 2.65, 42.42], [-8.88, 0.33, 40.72], [-12.04, 0.33, 40.72], [-8.88, 2.65, 40.72], [-10.46, 2.65, 39.03], [-7.29, 2.65, 39.03], [-12.04, 0.33, 37.34], [-8.88, 0.33, 37.34], [-12.04, 2.65, 37.34], [-7.29, 2.65, 35.64], [-10.46, 2.65, 35.64], [-8.88, 0.33, 33.95], [-12.04, 0.33, 33.95], [-8.88, 2.65, 33.95], [-10.46, 2.65, 32.26], [-7.29, 2.65, 32.26], [-12.11, 0.34, 30.43], [-8.94, 0.33, 30.54], [-12.05, 2.67, 30.52], [-7.6, 2.99, 29.09], [-10.7, 2.63, 28.56], [-8.87, 0.33, 27.31], [-12.12, 0.33, 27.29], [-8.76, 2.78, 27.07], [-6.76, 2.74, 26.03]], "largest_force_eV_per_A": 0.024}, "notes_on_the_results": {"warnings": ["The slab of RbTbSe₂ carries a field, by which its levels are put 0.19 eV lower at the interface than in its middle. The values are less sure for that.", "Alone, the slab of Ca₃PN has states deep in its gap, as a face that isn't fully reconstructed does. Its bare levels, the dipole and the work may therefore be far from a real surface's, and so may the line-up where the crystals hardly bond.", "In r²SCAN's narrower gaps the two crystals' bands overlap, so charge that passes between them may make the offsets too small."]}, "run_times": ["structure search with the learned potential PET-MAD and D3 (212 atoms): 356 s on 16 vCPUs (AMD EPYC).", "r²SCAN+rVV10 potentials and edges of a bulk crystal in our DFT code, 2 runs (4 to 5 atoms): 4 to 6 s each on 16 vCPUs (AMD EPYC).", "HSE06 band edges of a bulk crystal in our DFT code (4 atoms): 34 s on 16 vCPUs (AMD EPYC).", "HSE06 band edges of a bulk crystal in our DFT code (5 atoms): 7 s on 16 vCPUs (AMD EPYC).", "r²SCAN+rVV10 relaxation of a slab in our DFT code, 2 runs (72 to 212 atoms): 68 to 2,077 s each on 16 vCPUs (Intel Xeon).", "r²SCAN+rVV10 single point of a slab in our DFT code, 2 runs (72 to 212 atoms): 61 to 601 s each on 16 vCPUs (Intel Xeon).", "r²SCAN+rVV10 relaxation of a slab in our DFT code (140 atoms): 954 s on 16 vCPUs (Intel Xeon).", "r²SCAN+rVV10 single point of a slab in our DFT code (140 atoms): 378 s on 16 vCPUs (Intel Xeon)."]}